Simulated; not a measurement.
{"formula": "Ra2CePdO6", "space_group": "Fm-3m", "property": "orbital make-up of the electronic states", "method": {"name": "r²SCAN, with Löwdin's projections of the states", "program": "our DFT code", "known_error": "In our tests on 61 crystals, our DFT code and VASP agreed within 0.05 eV on a centre and 1 point on a share nine times in ten, but another choice of orbitals often changes a share by 10 to 60% of itself, and typically moves a centre by 0.1 eV, or by 0.3 for an early metal's d and 0.7 for a metal's p."}, "notes": ["Our DFT code projects the states on free atoms' orbitals, made orthogonal by Löwdin's method, and our own script averages over energy, so counts and shares are approximate.", "A shell's centre is the mean energy of the middle 80% of its filled states, over all its element's atoms, and its marks are the means around their 10% and 90% points. Its count includes its share of the bonds, so a formally empty shell has one too.", "What a shell has below the lowest energy that is counted, as in the 2s bands of N, O and F, is left out, so its count can be short.", "Energies are from the valence-band top, and states are counted down to −12 eV. A shell may have gaps between its marks, so its centre is a mean and needn't be a level. Weight in a distant band can pull a mark far out, and the centre too.", "The shares of the highest filled and the lowest empty state are means over any states that are degenerate with them. Those within 0.3 eV can differ, since a flatter band nearby can outweigh that state.", "The rest of the states lies in shells that aren't named, such as most elements' outer s, or in no orbital, as between the atoms. Most metals' empty p shells aren't projected on, so their neighbours' counts and shares take in part of that weight.", "The empty d shell of Ra is projected on for the shares, and not for the counts.", "The d shells of Ra and Ce are wide enough to take in part of the neighbours' states, so their weight in the filled states can be too high.", "These states are calculated without spin–orbit coupling, which would split Ce 4f.", "The remaining notes are on the crystal's structure and ground state.", "Nearly all the compounds of Ra from which the hull is built are copies of like elements' compounds, so a missing competing phase is likelier than usual.", "In our tests on compounds of Rh, Ir, Pd, Pt or Au with oxygen or a halogen, the gap in r²SCAN was typically 30 to 50% narrower than HSE06's, which may itself be too wide."], "values": {"filled_shells": {"Ce 5d": {"electrons_per_atom": 1.7, "centre_eV": -2.87, "lower_mark_eV": -7.2, "upper_mark_eV": -1.1}, "Ce 4f": {"electrons_per_atom": 1.0, "centre_eV": -1.45, "lower_mark_eV": -3.2, "upper_mark_eV": -0.4}, "Pd 4d": {"electrons_per_atom": 7.9, "centre_eV": -3.36, "lower_mark_eV": -5.0, "upper_mark_eV": -0.3}, "O 2p": {"electrons_per_atom": 4.9, "centre_eV": -1.88, "lower_mark_eV": -4.4, "upper_mark_eV": -0.4}}, "shares_within_0.3_eV_of_the_valence_band_top_percent": {"O 2p": 60, "Pd 4d": 31, "Ra 6d": 3, "Ce 4f": 3, "Ce 5d": 1, "the rest": 3}, "shares_within_0.3_eV_of_the_conduction_band_bottom_percent": {"Ce 4f": 65, "Pd 4d": 16, "O 2p": 13, "Ce 5d": 1, "the rest": 4}, "shares_of_the_highest_filled_state_percent": {"O 2p": 62, "Pd 4d": 33, "Ra 6d": 3, "the rest": 2}, "shares_of_the_lowest_empty_state_percent": {"Pd 4d": 47, "O 2p": 32, "Ce 5d": 10, "the rest": 11}}, "structure": {"cell": {"a": 8.493}, "sites": [["Ra", "8c", 0.25, 0.25, 0.25], ["Ce", "4a", 0, 0, 0], ["Pd", "4b", 0.5, 0.5, 0.5], ["O", "24e", 0.2613, 0, 0]], "relaxed_in": "r²SCAN", "starting_structure": "a guess, made by putting other elements into another crystal's structure, with its cell estimated from like compounds, by learned potentials and a fit to DFT's volumes"}, "ground_state": {"method": "r²SCAN", "program": "our DFT code", "energy_above_hull_meV_per_atom": 0, "magnetic_order": "none"}, "run_times": {"this_property": ["Our DFT code, r²SCAN single point with density of states, 2 runs (10 atoms, 5×5×5 k-mesh, 12×12×12 k-mesh for the density of states): 5 to 14 s each on 16 vCPUs.", "Of these, the runs added for the analysis of the shells (methods run: r²SCAN) used 80 vCPU-seconds.", "Of these, the runs added for the analysis of the band edges (methods run: r²SCAN) used 3.7 vCPU-minutes.", "A calculation may also rest on runs that weren't added for it."]}}